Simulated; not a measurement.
{"formula": "K3Sr2BiO6", "space_group": "C2/m", "property": "effective masses", "method": {"name": "r²SCAN without spin–orbit coupling or phonons, as the bare bands' conductivity masses, averaged over each edge's carriers at 300 K", "program": "The DFT code and BoltzTraP2 26.3.1", "known_error": "We have no test on bands as narrow as its holes', whose masses depend strongly on the functional, and whose real carriers often hop as small polarons, while in our tests the electrons' masses of 12 semiconductors were 8% off HSE06's."}, "notes": ["A carrier's mass is the harmonic mean over directions.", "The distance to the next band is the least at one k-point, among the states within 0.1 eV of the edge.", "Spin–orbit coupling on its heavy atoms can change the masses markedly.", "Coordinates of k are in the reciprocal axes of the conventional cell.", "The remaining notes are on the crystal's structure and ground state.", "The gap in r²SCAN is typically 20 to 30% too narrow, by our tests."], "structure": {"cell": {"a": 6.218, "b": 10.76, "c": 6.535, "beta": 108.7}, "sites": [["K", "2a", 0, 0, 0], ["K", "4g", 0, 0.3344, 0], ["Sr", "4h", 0, 0.1668, 0.5], ["Bi", "2d", 0, 0.5, 0.5], ["O", "4i", 0.2765, 0, 0.6941], ["O", "8j", 0.2102, 0.3553, 0.696]], "relaxed_in": "r²SCAN", "starting_structure": "a guess, made by putting other elements into another crystal's structure, and relaxing or resizing it with learned potentials"}, "values": {"electron_mass_mₑ": 0.58, "electron_masses_by_direction_mₑ": {"at 4° from a": 0.55, "along b": 0.58, "at 4° from the normal to the ab plane": 0.62}, "electron_density_of_states_mass_mₑ": 0.56, "effective_density_of_conduction_states_at_300_K_per_cm3": 1e+19, "conduction_bottom_at": "Γ", "distance_to_the_next_conduction_band_eV": 3.77, "hole_mass_mₑ": 5.2, "hole_masses_by_direction_mₑ": {"at 5° from a": 3.3, "along b": 4.5, "at 5° from the normal to the ab plane": 18}, "hole_density_of_states_mass_mₑ": 15, "effective_density_of_valence_states_at_300_K_per_cm3": 1.4e+21, "valence_top_at": "near k = (0.11, 1, 0.25)", "distance_to_the_next_valence_band_eV": 0.0}, "ground_state": {"method": "r²SCAN", "program": "dft", "energy_above_hull_meV_per_atom": 0, "magnetic_order": "none"}, "run_times": {"this_property": ["r²SCAN single point with band energies, 5 runs (12 atoms, 45 k-points): from 9 s (bands at 84 k-points) to 30 s (bands at 261 k-points) on 16 vCPUs, summing to 83 s.", "r²SCAN single point with band energies (12 atoms, 45 k-points, bands at 1 k-point): 13 s on 4 vCPUs (Intel Xeon).", "BoltzTraP2, band interpolation and Boltzmann transport (12 atoms, 8 bands, 602 irreducible k-points): 10 s on 4 vCPUs (AMD EPYC).", "Together these used 24 vCPU-minutes."]}}